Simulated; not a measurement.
{"series": "Wet etching by water, helped by HF, with 3 further water molecules: Si–NHSiH₃, with OH or F on the centre", "what_changes": "the number of F groups on the centre", "about": "These values are gathered from the members' own records, and the series may have further members that aren't given here. A pair of members is compared in the methods that have both. The methods disagree on it if two put it in opposite orders, each by more than any stated margin, and it's otherwise too close to tell if one is within that margin. Signs are counted likewise. A percentage is null where the mean size is within the margin. Agreement between methods doesn't show that they're right.", "quantities": [{"quantity": "the free-energy barrier at 25 °C, in kJ/mol, as the largest rise from the separate reactants, their complex or an intermediate", "methods_and_checks": ["Each cluster is a free molecule, whose name gives the bond that breaks after a dash, or as atoms 1 and 2 of its SMILES, and one step's rate isn't a film's etch rate. The functionals' values are def2-TZVPD single points by PySCF 2.15.1, in SMD water unless another continuum is named, on B3LYP-D4's structures, which a learned potential proposed, and with B3LYP-D4's vibrations. Any CCSD(T) is Psi4 1.11's DLPNO, with MP2's correction to the basis limit and ωB97M-V's solvation. The separate reactants are the cluster alone, and the etchant with its waters, each at 1 mol/L but for water, which is pure. Every method's barrier is along the path whose top is the lowest found by ωB97M-V, though it may start from a minimum beside that path, and every method's highest free energy is on that same path, which needn't be the lowest by the other methods. These calculations missed their check against measurements. ωB97M-V's barriers are 13 kJ/mol (17%) off on average for molecules in water, and order 49 of 53 clearly different pairs rightly, but its differences are about as far off as the measured ones are large. Against films' etch rates it's 27 kJ/mol (30%) off for Si, Ge and their compounds, and 44 (54%) too low for metals' oxides. It orders only 24 of 35 clear pairs of films rightly, and wrongly makes nitride faster than silica in dilute HF, and Ge slower than Si in H₂O₂.", "Water's own path also runs in such a bath, so a barrier above water's doesn't mean that this etchant slows the step."], "members": [{"member": "Si(OH)₃–NHSiH₃", "note": "Associative. Its record lists a doubt.", "ωB97M-V": 49.4, "PBE0-D3(BJ)": 51.9, "r²SCAN-D4": 43.7, "LC-ωPBE-D3(BJ)": 52.6, "ωB97M-V in C-PCM": 49.5}, {"member": "SiF₃–NHSiH₃", "note": "Associative. Its record lists a doubt.", "PBE0-D3(BJ)": 30.1, "r²SCAN-D4": 26.9, "LC-ωPBE-D3(BJ)": 30.8, "CCSD(T)": 39.0, "ωB97M-V in C-PCM": 36.1}]}, {"quantity": "the path's highest free energy above the separate reactants at 25 °C, in kJ/mol", "methods_and_checks": ["Each cluster is a free molecule, whose name gives the bond that breaks after a dash, or as atoms 1 and 2 of its SMILES, and one step's rate isn't a film's etch rate. The functionals' values are def2-TZVPD single points by PySCF 2.15.1, in SMD water unless another continuum is named, on B3LYP-D4's structures, which a learned potential proposed, and with B3LYP-D4's vibrations. Any CCSD(T) is Psi4 1.11's DLPNO, with MP2's correction to the basis limit and ωB97M-V's solvation. The separate reactants are the cluster alone, and the etchant with its waters, each at 1 mol/L but for water, which is pure. Every method's barrier is along the path whose top is the lowest found by ωB97M-V, though it may start from a minimum beside that path, and every method's highest free energy is on that same path, which needn't be the lowest by the other methods. These calculations missed their check against measurements. ωB97M-V's barriers are 13 kJ/mol (17%) off on average for molecules in water, and order 49 of 53 clearly different pairs rightly, but its differences are about as far off as the measured ones are large. Against films' etch rates it's 27 kJ/mol (30%) off for Si, Ge and their compounds, and 44 (54%) too low for metals' oxides. It orders only 24 of 35 clear pairs of films rightly, and wrongly makes nitride faster than silica in dilute HF, and Ge slower than Si in H₂O₂.", "Water's own path also runs in such a bath, so a barrier above water's doesn't mean that this etchant slows the step."], "members": [{"member": "Si(OH)₃–NHSiH₃", "ωB97M-V": 49.4, "PBE0-D3(BJ)": 51.9, "r²SCAN-D4": 43.7, "LC-ωPBE-D3(BJ)": 52.6, "ωB97M-V in C-PCM": 49.5}, {"member": "SiF₃–NHSiH₃", "PBE0-D3(BJ)": 30.1, "r²SCAN-D4": 26.9, "LC-ωPBE-D3(BJ)": 30.8, "CCSD(T)": 39.0, "ωB97M-V in C-PCM": 36.1}]}]}